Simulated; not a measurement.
{"series": "Ta at the grain boundaries of Ru (hcp)", "what_changes": "the boundary", "about": "These values are gathered from the members' own records, and the series may have further members that aren't given here. A pair of members is compared in the methods that have both. The methods disagree on it if two put it in opposite orders, each by more than any stated margin, and it's otherwise too close to tell if one is within that margin. Signs are counted likewise. A percentage is null where the mean size is within the margin. Agreement between methods doesn't show that they're right.", "quantities": [{"quantity": "segregation energy, in eV: the guest's lowest form at the boundary less its lowest in the bulk, so negative where it's bound", "methods_and_checks": ["r²SCAN relaxations, from a learned potential's search, with the other methods as single points on those structures, scaled to their own lattices. They're at 0 K, with one guest in a small periodic cell. In our tests on 14 cases in metals, twice the area moved the lowest segregation energy by 0.04 eV on average (6% of the mean size, and at most 0.20 eV), and the change in the work of separation by 0.05 eV on average (5% of the mean size, and at most 0.39 eV). Harder searches on other potentials found a form over 0.05 eV lower, in the bulk or at the boundary, in none of 40 random cases, and on the faces in 1 of 40. This sort missed its lab check, of segregation energies in metals. Differences between guests' enthalpies in one metal were off by 0.43 eV, or 139% of their measured size. The median of three of our higher-energy boundaries stood for a polycrystal. Ours is the lowest site's energy at 0 K, while a measurement is made hot, and averages over many sites."], "members": [{"member": "Σ13 (31-40)[0001] symmetric tilt boundary", "r²SCAN": -0.9, "PBEsol": -1.01, "RPBE": -0.85}, {"member": "(10-11)[1-210] symmetric tilt boundary", "r²SCAN": -0.37, "PBEsol": -0.4, "RPBE": -0.35}, {"member": "(11-22)[1-100] symmetric tilt boundary", "r²SCAN": -0.34, "PBEsol": -0.37, "RPBE": -0.33}, {"member": "(10-13)[1-210] symmetric tilt boundary", "r²SCAN": -0.58, "PBEsol": -0.61, "RPBE": -0.54}, {"member": "(10-12)[1-210] symmetric tilt boundary", "r²SCAN": -0.51, "PBEsol": -0.56, "RPBE": -0.48}, {"member": "(11-21)[1-100] symmetric tilt boundary", "r²SCAN": -0.34, "PBEsol": -0.34, "RPBE": -0.3}, {"member": "(20-21)[1-210] symmetric tilt boundary", "r²SCAN": -0.54, "PBEsol": -0.57, "RPBE": -0.51}, {"member": "Σ7 (0001) twist boundary", "r²SCAN": -0.34, "PBEsol": -0.35, "RPBE": -0.31}, {"member": "Σ7 (21-30)[0001] symmetric tilt boundary", "r²SCAN": -1.02, "PBEsol": -1.14, "RPBE": -0.97}, {"member": "(11-23)[1-100] symmetric tilt boundary", "r²SCAN": -0.85, "PBEsol": -0.92, "RPBE": -0.8}, {"member": "(21-31) twin boundary", "r²SCAN": -0.58, "PBEsol": -0.64, "RPBE": -0.54}, {"member": "(11-24)[1-100] symmetric tilt boundary", "r²SCAN": -0.42, "PBEsol": -0.52, "RPBE": -0.42}], "agreement": {"margin": 0.05, "all methods": {"on_each_member's_sign": {"agree": 12, "disagree": 0}, "on_each_pair's_order": {"agree": 51, "disagree": 0, "too_close_to_tell": 15}}, "PBEsol against r²SCAN": {"on_each_member's_sign": {"agree": 12, "disagree": 0}, "on_each_pair's_order": {"agree": 51, "disagree": 0, "too_close_to_tell": 15}, "mean_difference": -0.0533, "mean_absolute_difference_as_percent_of_the_mean_size": 9.4, "mean_absolute_difference_in_changes_between_members_as_percent_of_their_mean_size": 17.1}, "RPBE against r²SCAN": {"on_each_member's_sign": {"agree": 12, "disagree": 0}, "on_each_pair's_order": {"agree": 54, "disagree": 0, "too_close_to_tell": 12}, "mean_difference": 0.0325, "mean_absolute_difference_as_percent_of_the_mean_size": 5.7, "mean_absolute_difference_in_changes_between_members_as_percent_of_their_mean_size": 6.9}}}, {"quantity": "change in the ideal work of separation, in eV for each guest, when the boundary is parted into two free faces, with the guest in its lowest form on or just under either face", "methods_and_checks": ["r²SCAN relaxations, from a learned potential's search, with the other methods as single points on those structures, scaled to their own lattices. They're at 0 K, with one guest in a small periodic cell. In our tests on 14 cases in metals, twice the area moved the lowest segregation energy by 0.04 eV on average (6% of the mean size, and at most 0.20 eV), and the change in the work of separation by 0.05 eV on average (5% of the mean size, and at most 0.39 eV). Harder searches on other potentials found a form over 0.05 eV lower, in the bulk or at the boundary, in none of 40 random cases, and on the faces in 1 of 40. This sort passed its lab check, of the sign of a guest's effect on cohesion in metals. Most of those measurements are loose, and the size of the change is unchecked."], "members": [{"member": "Σ13 (31-40)[0001] symmetric tilt boundary", "note": "In r²SCAN and RPBE, on the faces, the cell without the guest is magnetic, which may be an artefact.", "r²SCAN": 0.44, "PBEsol": 0.46, "RPBE": 0.39}, {"member": "(10-11)[1-210] symmetric tilt boundary", "r²SCAN": 0.05, "PBEsol": 0.09, "RPBE": 0.05}, {"member": "(11-22)[1-100] symmetric tilt boundary", "note": "In r²SCAN, on the faces, the cell without the guest is magnetic, which may be an artefact.", "r²SCAN": -0.06, "PBEsol": -0.02, "RPBE": -0.04}, {"member": "(10-13)[1-210] symmetric tilt boundary", "note": "In r²SCAN, on the faces, the cell without the guest is magnetic, which may be an artefact.", "r²SCAN": 0.21, "PBEsol": 0.18, "RPBE": 0.21}, {"member": "(10-12)[1-210] symmetric tilt boundary", "r²SCAN": 0.07, "PBEsol": 0.09, "RPBE": 0.1}, {"member": "(11-21)[1-100] symmetric tilt boundary", "note": "In r²SCAN, on the faces, the cell without the guest is magnetic, which may be an artefact.", "r²SCAN": -0.15, "PBEsol": -0.25, "RPBE": -0.17}, {"member": "(20-21)[1-210] symmetric tilt boundary", "note": "In r²SCAN, on the faces, the cell without the guest is magnetic, which may be an artefact.", "r²SCAN": 0.08, "PBEsol": 0.14, "RPBE": 0.1}, {"member": "Σ7 (0001) twist boundary", "r²SCAN": -0.12, "PBEsol": -0.06, "RPBE": -0.1}, {"member": "Σ7 (21-30)[0001] symmetric tilt boundary", "note": "In r²SCAN, PBEsol and RPBE, on the faces, the cell without the guest is magnetic, which may be an artefact.", "r²SCAN": 0.43, "PBEsol": 0.32, "RPBE": 0.32}, {"member": "(11-23)[1-100] symmetric tilt boundary", "note": "In r²SCAN, on the faces, the cell without the guest is magnetic, which may be an artefact.", "r²SCAN": 0.3, "PBEsol": 0.31, "RPBE": 0.29}, {"member": "(21-31) twin boundary", "note": "In r²SCAN, on the faces, the cell without the guest is magnetic, which may be an artefact.", "r²SCAN": 0.04, "PBEsol": -0.04, "RPBE": 0.02}, {"member": "(11-24)[1-100] symmetric tilt boundary", "note": "In r²SCAN, on the faces, the cell without the guest is magnetic, which may be an artefact.", "r²SCAN": 0.0, "PBEsol": 0.02, "RPBE": -0.02}], "agreement": {"margin": 0.05, "all methods": {"on_each_member's_sign": {"agree": 8, "disagree": 0, "too_close_to_tell": 4}, "on_each_pair's_order": {"agree": 50, "disagree": 0, "too_close_to_tell": 16}}, "PBEsol against r²SCAN": {"on_each_member's_sign": {"agree": 8, "disagree": 0, "too_close_to_tell": 4}, "on_each_pair's_order": {"agree": 50, "disagree": 0, "too_close_to_tell": 16}, "mean_difference": -0.00417, "mean_absolute_difference_as_percent_of_the_mean_size": 30.3, "mean_absolute_difference_in_changes_between_members_as_percent_of_their_mean_size": 29.9}, "RPBE against r²SCAN": {"on_each_member's_sign": {"agree": 8, "disagree": 0, "too_close_to_tell": 4}, "on_each_pair's_order": {"agree": 54, "disagree": 0, "too_close_to_tell": 12}, "mean_difference": -0.0117, "mean_absolute_difference_as_percent_of_the_mean_size": 16.4, "mean_absolute_difference_in_changes_between_members_as_percent_of_their_mean_size": 18.0}}}]}